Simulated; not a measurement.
{"material": "Cmc2₁ Si₂N₂O(010) on F-43m YPtSb(100)", "family": "junctions of semiconductors and insulators", "design": {"substrate": "YPtSb", "film": "Si2N2O", "fit": 1}, "method": "One abrupt interface between two stoichiometric slabs in vacuum, at 0 K, with the film strained to the substrate. Indices are on the axes of each space group's standard setting. Each crystal was relaxed beforehand in r²SCAN+rVV10 in VASP. The learned potential PET-MAD ranked its faces and endings, and with D3 chose the arrangement, and but for magnetic metals and some other magnets set the film's thinning and inner displacements and each slab's far face, which DFT holds as they are. r²SCAN+rVV10 in our DFT code (PAW, 480 eV, dipole correction) relaxed up to 6 Å on each side of the interface, and the same atoms of each slab alone, for up to three pairs of endings. The values are those of the pair with the highest work of separation less the cost of its two cuts, which is the potential's less what the bare slabs gain in DFT. Band edges are those of the unstrained bulk crystals in HSE06, plus any spin–orbit shift from r²SCAN in VASP, lined up by the atoms' potentials in each slab's middle, and followed to the interface along any field there.", "check_against_measurements": {"summary": "The valence offsets were compared with published measurements on 103 pairs, whatever face was measured, and the conduction offsets on 40, many of them derived from measured gaps. They were 0.91 and 0.93 eV off (root mean square). Half of the valence offsets were within 0.38 eV, but 19 missed by over 1 eV, and the worst by 3.9 eV. Sorted afterwards, those with a face that is said to be made neutral by a partly filled plane, or with a warning of a field, did no better than predicting no change, and those with a gap of over 6 eV were about 1.2 eV off. The work and the dipole are unchecked. About a fifth of the library was added after this comparison: most of its magnets, ordered alloys and semimetals, every crystal of over 24 atoms, and those with Pr, Nd or a noble gas.", "properties": {"valence offset": {"bar": "missed, with a mean error in a change of 0.92 eV, against a bar of 0.35 and 1.76 for predicting no change", "least_change_taken_as_resolved": "0.95 eV"}, "conduction offset": {"bar": "missed, with a mean error in a change of 0.70 eV, against a bar of 0.35 and 1.42 for predicting no change", "least_change_taken_as_resolved": "0.95 eV"}}}, "known_limit": "Our DFT code often warns that a k-mesh, which is shifted off Γ, lacks the crystal's symmetry. For 107 bulk crystals with that warning, the HSE06 gaps were within 0.1 eV of VASP's. Its effect on the slabs is untested.", "warnings": ["Nothing tests how far the two crystals would react in time, or whether this interface could be grown. Other faces, endings or oxygen contents can give very different values."], "caution": "Some of these results are doubtful; see the notes after them.", "substrate": {"formula": "YPtSb", "space_group": "F-43m", "lattice_lengths_A": [6.566, 6.566, 6.566], "face": "(100)", "cells_in_the_ending": 2, "outer_planes_before_relaxing": "Pt, Y₂Sb₂ at 1.6 Å", "on_the_relaxed_bare_face": "each element's outermost atom lies at a depth of 0.0 Å for Pt, 1.0 Å for Sb and 1.1 Å for Y", "hse06_gap_eV": 0.64, "r2scan_rvv10_gap_without_spin_orbit_coupling_eV": 0.53, "spin_orbit_coupling_included": true, "bare_ionisation_energy_eV": 3.83, "bare_electron_affinity_eV": 3.19}, "film": {"formula": "Si2N2O", "space_group": "Cmc2_1", "lattice_lengths_A": [8.874, 5.489, 4.849], "face": "(010)", "cells_in_the_ending": 1, "outer_planes_before_relaxing": "Si₂N₂, O at 0.5 Å, O at 0.9 Å, Si₂N₂ at 1.3 Å", "on_the_relaxed_bare_face": "each element's outermost atom lies at a depth of 0.0 Å for N, 0.4 Å for O and 0.5 Å for Si", "note": "The lattice lengths are the unstrained crystal's, and the bare levels the strained film's.", "hse06_gap_eV": 6.65, "r2scan_rvv10_gap_without_spin_orbit_coupling_eV": 5.54, "spin_orbit_coupling_included": false, "bare_ionisation_energy_eV": 8.05, "bare_electron_affinity_eV": 1.4}, "fit": "2 cells of Si₂N₂O(010) on 4 of YPtSb(100), with [100] along [01-1], in 86.2 Å² and 224 atoms; the film is strained by +4.6% and −4.3% in the plane and −0.8% along its normal", "values": {"valence_offset_eV": -3.02, "conduction_offset_eV": 2.99, "work_of_separation_J_per_m2": 1.96, "shortest_distance_across_A": 2.28, "interface_dipole_eV": 1.2, "alignment": "straddling (type I), with the lower conduction edge in YPtSb and the higher valence edge in YPtSb"}, "standard_errors": {}, "definitions": {"valence_offset_eV": "The film's valence edge less the substrate's.", "conduction_offset_eV": "The film's conduction edge less the substrate's.", "work_of_separation_J_per_m2": "The energy to part the interface into two relaxed slabs, with the film still strained.", "shortest_distance_across_A": "The shortest distance between an atom of the substrate and one of the film.", "interface_dipole_eV": "How far joining raises the film's levels against the substrate's, from where a common vacuum level puts them."}, "search": ["the learned potential PET-MAD, with D3's dispersion, relaxed 32 placings of 2 pairs of endings, and has a work of separation of 1.95 J/m² for this one", "YPtSb(100) is made neutral by a partly filled outer plane, and ends, before relaxing and in 2 cells of its face, in Pt, Y₂Sb₂ at 1.6 Å", "Si₂N₂O ends, before relaxing and in one cell of its face, in Si₂N₂, O at 0.5 Å, O at 0.9 Å, Si₂N₂ at 1.3 Å"], "other_endings": ["in the same DFT with Si₂N₂O ending in O, Si₂N₂ at 0.4 Å, Si₂N₂ at 1.9 Å, O at 2.3 Å, which ranks 0.14 J/m² behind: valence offset −2.94 eV, conduction offset +3.06 eV, dipole +0.59 eV and work of separation 2.04 J/m², with a bare ionisation energy of 7.37 eV for Si₂N₂O and N–Pt nearest across (its joined cell's furthest atom, of Y, moved 0.87 Å)"], "bonding": "shortest distance across 2.28 Å (Si–Pt, the film's atom first); contacts within 1.17 times their covalent radii and 0.7 Å of both atoms' shortest: Si–Pt 2.3 per nm² at 2.28 Å, N–Y 4.6 per nm² at 2.29–2.30 Å", "structure": {"cell_A": [[0.0, 9.285, 0.0], [-9.285, 0.0, 0.0], [0.0, 0.0, 56.0]], "symbols": "Pt Y Sb Y Sb Pt Pt Y Sb Y Sb Pt Pt Y Sb Y Sb Pt Pt Y Sb Y Sb Pt Pt Y Sb Y Sb Pt Pt Y Sb Y Sb Pt Pt Y Sb Y Sb Pt Pt Y Sb Y Sb Pt Pt Y Sb Y Sb Pt Pt Y Sb Y Sb Pt Pt Y Sb Y Sb Pt Pt Y Sb Y Sb Pt Pt Y Sb Y Sb Pt Pt Y Sb Y Sb Pt N N Si Si O O Si Si N N N N Si Si O O Si Si N N N N Si Si O O Si Si N N N N Si Si O O Si Si N N N N Si Si O O Si Si N N N N Si Si O O Si Si N N N N Si Si O O Si Si N N N N Si Si O O Si Si N N N N Si Si O O Si Si N N N N Si Si O O Si Si N N N N Si Si O O Si Si N N N N Si Si O O Si Si N N N N Si Si O O Si Si N N N N Si Si O O Si Si N N", "substrate_atoms": 84, "positions_from_the_learned_potential_A": [[-9.28, 2.33, 7.49], [-9.28, 9.17, 8.64], [-2.39, 2.33, 8.58], [-9.28, 4.76, 8.64], [-6.89, 2.32, 8.58], [-6.96, 4.65, 10.26], [-2.32, 4.65, 10.26], [-2.32, 6.97, 11.9], [-9.28, 4.65, 11.9], [-2.32, 2.32, 11.9], [-9.28, 0.0, 11.9], [-9.28, 2.32, 13.53], [-9.28, 6.96, 13.53], [-0.0, 0.0, 15.17], [-2.32, 2.32, 15.17], [0.0, 4.64, 15.17], [-6.96, 2.32, 15.17], [-6.96, 4.64, 16.81], [-2.32, 4.64, 16.81], [-6.96, 2.32, 18.45], [0.0, 4.64, 18.45], [-2.32, 2.32, 18.45], [0.0, 0.0, 18.45], [-0.0, 2.32, 20.09], [0.0, 6.96, 20.09], [-0.0, 0.0, 21.73], [-2.32, 2.32, 21.73], [0.0, 4.64, 21.73], [-2.32, 6.96, 21.73], [-6.96, 4.64, 23.37], [-2.32, 4.64, 23.37], [-6.97, 2.33, 25.01], [-0.0, 4.64, 25.03], [-6.95, 6.97, 24.97], [-9.28, 0.01, 25.03], [-0.01, 2.31, 26.72], [-9.27, 6.98, 26.6], [-0.26, 9.24, 28.47], [-2.35, 2.17, 28.26], [-9.02, 4.71, 28.4], [-6.99, 2.46, 28.26], [-2.3, 4.59, 29.04], [-4.64, 6.97, 7.49], [-4.64, 4.53, 8.64], [-7.03, 6.97, 8.58], [-4.64, 0.12, 8.64], [-2.25, 6.97, 8.58], [-2.32, 0.0, 10.26], [-6.97, 0.0, 10.26], [-6.96, 2.32, 11.9], [-4.64, 0.0, 11.9], [-6.96, 6.97, 11.9], [-4.64, 4.64, 11.9], [-4.64, 6.96, 13.53], [-4.64, 2.32, 13.53], [-4.64, 4.64, 15.17], [-6.96, 6.96, 15.17], [-4.64, 0.0, 15.17], [-2.32, 6.96, 15.17], [-2.32, 0.0, 16.81], [-6.96, 0.0, 16.81], [-2.32, 6.96, 18.45], [-4.64, 0.0, 18.45], [-6.96, 6.96, 18.45], [-4.64, 4.64, 18.45], [-4.64, 6.96, 20.09], [-4.64, 2.32, 20.09], [-4.64, 4.64, 21.73], [-6.96, 6.96, 21.73], [-4.64, 0.0, 21.73], [-6.96, 2.32, 21.73], [-2.32, 0.0, 23.37], [-6.96, 0.0, 23.37], [-2.31, 6.96, 24.97], [-4.64, 0.01, 25.03], [-2.33, 2.32, 25.01], [-4.64, 4.63, 25.03], [-4.63, 6.94, 26.6], [-4.64, 2.33, 26.72], [-4.89, 4.69, 28.47], [-6.94, 6.9, 28.13], [-4.37, 9.21, 28.4], [-2.3, 7.01, 28.13], [-6.95, 0.05, 29.02], [-6.9, 4.96, 48.51], [-6.9, 8.93, 48.5], [-5.44, 5.42, 48.02], [-5.44, 8.47, 48.01], [-0.25, 6.94, 48.12], [-7.36, 2.3, 47.56], [-7.52, 3.92, 47.34], [-7.52, 0.69, 47.34], [-9.16, 4.35, 47.09], [-9.16, 0.26, 47.09], [-6.86, 0.33, 45.73], [-6.86, 4.28, 45.73], [-5.21, 0.72, 45.56], [-5.21, 3.89, 45.56], [-0.29, 2.3, 45.27], [-7.27, 6.95, 44.88], [-7.52, 8.55, 44.56], [-7.53, 5.34, 44.56], [-9.18, 8.93, 44.39], [-9.18, 4.96, 44.39], [-6.86, 4.96, 43.01], [-6.85, 8.94, 43.01], [-5.21, 5.35, 42.85], [-5.21, 8.54, 42.85], [-0.31, 6.94, 42.53], [-7.28, 2.3, 42.14], [-7.53, 3.9, 41.83], [-7.53, 0.71, 41.83], [-9.18, 4.29, 41.66], [-9.18, 0.31, 41.67], [-6.86, 0.32, 40.29], [-6.85, 4.29, 40.29], [-5.21, 0.71, 40.13], [-5.21, 3.9, 40.13], [-0.31, 2.3, 39.81], [-7.28, 6.94, 39.42], [-7.53, 8.54, 39.11], [-7.53, 5.35, 39.11], [-9.18, 8.94, 38.94], [-9.18, 4.96, 38.94], [-6.86, 4.96, 37.57], [-6.85, 8.94, 37.57], [-5.21, 5.35, 37.4], [-5.21, 8.54, 37.4], [-0.31, 6.94, 37.09], [-7.28, 2.3, 36.7], [-7.53, 3.9, 36.39], [-7.53, 0.71, 36.39], [-9.18, 4.29, 36.22], [-9.18, 0.31, 36.22], [-6.86, 0.31, 34.85], [-6.86, 4.28, 34.84], [-5.21, 0.71, 34.68], [-5.21, 3.9, 34.68], [-0.31, 2.3, 34.38], [-7.27, 6.93, 33.98], [-7.53, 8.52, 33.69], [-7.53, 5.34, 33.66], [-9.18, 8.93, 33.51], [-9.17, 4.93, 33.49], [-6.85, 4.94, 32.11], [-6.84, 8.94, 32.15], [-5.21, 5.36, 31.96], [-5.19, 8.55, 31.92], [-0.33, 6.94, 31.68], [-7.45, 2.29, 31.58], [-7.6, 3.81, 31.04], [-7.65, 0.73, 31.09], [-9.13, 4.42, 30.67], [-9.24, 0.25, 30.74], [-2.26, 4.96, 48.51], [-2.26, 8.93, 48.5], [-0.8, 5.42, 48.02], [-0.8, 8.47, 48.01], [-4.89, 6.94, 48.12], [-2.72, 2.3, 47.56], [-2.88, 3.92, 47.34], [-2.87, 0.69, 47.34], [-4.52, 4.35, 47.09], [-4.52, 0.26, 47.09], [-2.22, 0.33, 45.73], [-2.22, 4.28, 45.73], [-0.57, 0.72, 45.56], [-0.57, 3.89, 45.56], [-4.93, 2.3, 45.27], [-2.63, 6.95, 44.88], [-2.88, 8.55, 44.56], [-2.88, 5.34, 44.56], [-4.53, 8.93, 44.39], [-4.54, 4.96, 44.39], [-2.22, 4.96, 43.01], [-2.21, 8.94, 43.01], [-0.57, 5.35, 42.85], [-0.57, 8.54, 42.85], [-4.95, 6.94, 42.53], [-2.64, 2.3, 42.14], [-2.89, 3.9, 41.83], [-2.89, 0.71, 41.83], [-4.53, 4.29, 41.66], [-4.54, 0.31, 41.67], [-2.22, 0.32, 40.29], [-2.21, 4.29, 40.29], [-0.57, 0.71, 40.13], [-0.57, 3.9, 40.13], [-4.95, 2.3, 39.81], [-2.64, 6.94, 39.42], [-2.89, 8.54, 39.11], [-2.89, 5.35, 39.11], [-4.53, 8.94, 38.94], [-4.54, 4.96, 38.94], [-2.22, 4.96, 37.57], [-2.21, 8.94, 37.57], [-0.57, 5.35, 37.4], [-0.57, 8.54, 37.4], [-4.95, 6.94, 37.09], [-2.64, 2.3, 36.7], [-2.89, 3.9, 36.39], [-2.89, 0.71, 36.39], [-4.53, 4.29, 36.22], [-4.54, 0.31, 36.22], [-2.22, 0.32, 34.84], [-2.21, 4.3, 34.85], [-0.57, 0.71, 34.68], [-0.57, 3.9, 34.68], [-4.95, 2.31, 34.38], [-2.63, 6.96, 33.99], [-2.9, 8.55, 33.66], [-2.89, 5.37, 33.69], [-4.53, 8.96, 33.49], [-4.54, 4.96, 33.51], [-2.2, 4.95, 32.16], [-2.21, 8.95, 32.11], [-0.55, 5.34, 31.93], [-0.57, 8.54, 31.96], [-4.97, 6.95, 31.68], [-2.81, 2.32, 31.58], [-3.01, 3.87, 31.09], [-2.95, 0.79, 31.04], [-4.6, 4.36, 30.74], [-4.48, 0.19, 30.67]], "relaxed_positions_A": [[-9.28, 2.33, 7.49], [-9.28, 9.17, 8.64], [-2.39, 2.33, 8.58], [-9.28, 4.76, 8.64], [-6.89, 2.32, 8.58], [-6.96, 4.65, 10.26], [-2.32, 4.65, 10.26], [-2.32, 6.97, 11.9], [-9.28, 4.65, 11.9], [-2.32, 2.32, 11.9], [-9.28, 0.0, 11.9], [-9.28, 2.32, 13.53], [-9.28, 6.96, 13.53], [0.0, 0.0, 15.17], [-2.32, 2.32, 15.17], [0.0, 4.64, 15.17], [-6.96, 2.32, 15.17], [-6.96, 4.64, 16.81], [-2.32, 4.64, 16.81], [-6.96, 2.32, 18.45], [0.0, 4.64, 18.45], [-2.32, 2.32, 18.45], [0.0, 0.0, 18.45], [0.0, 2.32, 20.09], [0.0, 6.96, 20.09], [0.0, 0.0, 21.73], [-2.32, 2.32, 21.73], [0.0, 4.64, 21.73], [-2.32, 6.96, 21.73], [-6.96, 4.64, 23.37], [-2.32, 4.64, 23.37], [-6.97, 2.32, 24.99], [-0.0, 4.64, 25.03], [-6.95, 6.97, 24.98], [-9.28, 0.0, 25.04], [0.0, 2.31, 26.67], [-9.27, 6.97, 26.6], [-0.25, 9.27, 28.49], [-2.34, 2.25, 28.22], [-8.99, 4.69, 28.41], [-6.98, 2.39, 28.22], [-2.28, 4.63, 29.08], [-4.64, 6.97, 7.49], [-4.64, 4.53, 8.64], [-7.03, 6.97, 8.58], [-4.64, 0.12, 8.64], [-2.25, 6.97, 8.58], [-2.32, 0.0, 10.26], [-6.97, 0.0, 10.26], [-6.96, 2.32, 11.9], [-4.64, 0.0, 11.9], [-6.96, 6.97, 11.9], [-4.64, 4.64, 11.9], [-4.64, 6.96, 13.53], [-4.64, 2.32, 13.53], [-4.64, 4.64, 15.17], [-6.96, 6.96, 15.17], [-4.64, 0.0, 15.17], [-2.32, 6.96, 15.17], [-2.32, 0.0, 16.81], [-6.96, 0.0, 16.81], [-2.32, 6.96, 18.45], [-4.64, 0.0, 18.45], [-6.96, 6.96, 18.45], [-4.64, 4.64, 18.45], [-4.64, 6.96, 20.09], [-4.64, 2.32, 20.09], [-4.64, 4.64, 21.73], [-6.96, 6.96, 21.73], [-4.64, 0.0, 21.73], [-6.96, 2.32, 21.73], [-2.32, 0.0, 23.37], [-6.96, 0.0, 23.37], [-2.31, 6.96, 24.98], [-4.64, 0.0, 25.03], [-2.32, 2.32, 24.99], [-4.64, 4.64, 25.04], [-4.62, 6.95, 26.6], [-4.64, 2.32, 26.67], [-4.89, 4.65, 28.48], [-6.93, 6.89, 28.18], [-4.34, 9.23, 28.41], [-2.29, 7.03, 28.18], [-6.92, 0.01, 29.07], [-6.91, 4.96, 48.53], [-6.9, 8.93, 48.53], [-5.45, 5.42, 48.04], [-5.45, 8.47, 48.04], [-0.25, 6.95, 48.14], [-7.36, 2.31, 47.59], [-7.52, 3.92, 47.36], [-7.52, 0.69, 47.36], [-9.17, 4.35, 47.12], [-9.17, 0.26, 47.12], [-6.86, 0.33, 45.76], [-6.87, 4.28, 45.75], [-5.22, 0.72, 45.58], [-5.22, 3.89, 45.58], [-0.29, 2.31, 45.29], [-7.27, 6.95, 44.9], [-7.53, 8.55, 44.58], [-7.53, 5.35, 44.58], [-9.18, 8.94, 44.41], [-9.18, 4.96, 44.41], [-6.86, 4.96, 43.03], [-6.86, 8.94, 43.04], [-5.22, 5.35, 42.87], [-5.21, 8.54, 42.87], [-0.32, 6.95, 42.56], [-7.28, 2.3, 42.17], [-7.53, 3.9, 41.85], [-7.54, 0.71, 41.86], [-9.18, 4.3, 41.69], [-9.18, 0.32, 41.69], [-6.86, 0.32, 40.31], [-6.86, 4.3, 40.32], [-5.22, 0.71, 40.15], [-5.21, 3.9, 40.15], [-0.32, 2.3, 39.84], [-7.28, 6.95, 39.45], [-7.53, 8.54, 39.13], [-7.54, 5.35, 39.13], [-9.18, 8.94, 38.97], [-9.18, 4.96, 38.97], [-6.86, 4.96, 37.59], [-6.86, 8.94, 37.59], [-5.22, 5.35, 37.43], [-5.21, 8.54, 37.43], [-0.32, 6.95, 37.12], [-7.28, 2.3, 36.72], [-7.53, 3.9, 36.41], [-7.54, 0.71, 36.41], [-9.18, 4.3, 36.25], [-9.18, 0.32, 36.25], [-6.86, 0.31, 34.88], [-6.86, 4.29, 34.87], [-5.21, 0.72, 34.7], [-5.21, 3.9, 34.71], [-0.31, 2.3, 34.39], [-7.28, 6.94, 34.02], [-7.53, 8.53, 33.7], [-7.54, 5.35, 33.7], [-9.18, 8.93, 33.53], [-9.18, 4.93, 33.5], [-6.86, 4.96, 32.15], [-6.85, 8.95, 32.17], [-5.21, 5.36, 31.98], [-5.2, 8.55, 31.94], [-0.33, 6.95, 31.7], [-7.46, 2.3, 31.6], [-7.62, 3.83, 31.11], [-7.67, 0.74, 31.1], [-9.12, 4.44, 30.68], [-9.26, 0.26, 30.75], [-2.26, 4.96, 48.53], [-2.26, 8.93, 48.53], [-0.81, 5.42, 48.04], [-0.81, 8.47, 48.04], [-4.9, 6.95, 48.14], [-2.72, 2.31, 47.59], [-2.88, 3.92, 47.36], [-2.88, 0.69, 47.36], [-4.53, 4.35, 47.12], [-4.53, 0.26, 47.12], [-2.22, 0.33, 45.76], [-2.22, 4.28, 45.75], [-0.57, 0.72, 45.58], [-0.57, 3.89, 45.58], [-4.93, 2.31, 45.29], [-2.63, 6.95, 44.9], [-2.89, 8.55, 44.58], [-2.89, 5.35, 44.58], [-4.54, 8.94, 44.41], [-4.54, 4.96, 44.41], [-2.22, 4.96, 43.03], [-2.22, 8.94, 43.04], [-0.57, 5.35, 42.87], [-0.57, 8.54, 42.87], [-4.96, 6.95, 42.56], [-2.64, 2.3, 42.17], [-2.89, 3.9, 41.85], [-2.89, 0.71, 41.86], [-4.54, 4.3, 41.69], [-4.54, 0.32, 41.69], [-2.22, 0.32, 40.31], [-2.22, 4.3, 40.32], [-0.57, 0.71, 40.15], [-0.57, 3.9, 40.15], [-4.96, 2.3, 39.84], [-2.64, 6.95, 39.45], [-2.89, 8.54, 39.13], [-2.89, 5.35, 39.13], [-4.54, 8.94, 38.97], [-4.54, 4.96, 38.97], [-2.22, 4.96, 37.59], [-2.22, 8.94, 37.59], [-0.57, 5.35, 37.43], [-0.57, 8.54, 37.43], [-4.96, 6.95, 37.12], [-2.64, 2.3, 36.72], [-2.89, 3.9, 36.41], [-2.89, 0.71, 36.41], [-4.54, 4.3, 36.25], [-4.54, 0.32, 36.25], [-2.22, 0.32, 34.87], [-2.21, 4.3, 34.88], [-0.57, 0.71, 34.71], [-0.57, 3.9, 34.7], [-4.95, 2.31, 34.39], [-2.63, 6.96, 34.02], [-2.9, 8.54, 33.7], [-2.89, 5.36, 33.71], [-4.54, 8.96, 33.5], [-4.53, 4.96, 33.53], [-2.21, 4.95, 32.17], [-2.22, 8.94, 32.16], [-0.56, 5.35, 31.94], [-0.57, 8.54, 31.98], [-4.97, 6.95, 31.7], [-2.81, 2.32, 31.6], [-3.02, 3.87, 31.1], [-2.98, 0.78, 31.11], [-4.61, 4.36, 30.75], [-4.48, 0.18, 30.68]], "largest_force_eV_per_A": 0.051}, "notes_on_the_results": {"warnings": ["YPtSb's bare levels, and so the dipole, are those of its partly filled plane, and may be far from a real surface's. So may the line-up, where the crystals hardly bond.", "In the slab of Si₂N₂O, the elements' potentials have shifted from the bulk's by amounts that differ by 0.26 eV, and their mean places its edges."]}, "run_times": ["structure search with the learned potential PET-MAD and D3 (224 atoms): 577 s on 16 vCPUs (Intel Xeon).", "r²SCAN+rVV10 potentials and edges of a bulk crystal in our DFT code, 2 runs (3 to 10 atoms): 6 to 12 s each on 16 vCPUs (AMD EPYC).", "HSE06 band edges of a bulk crystal in our DFT code, 2 runs (3 to 10 atoms): 7 to 9 s each on 16 vCPUs (AMD EPYC).", "r²SCAN+rVV10 relaxation of a slab in our DFT code, 5 runs (84 to 224 atoms): 91 to 602 s each on 16 vCPUs (AMD EPYC).", "r²SCAN+rVV10 single point of a slab in our DFT code, 5 runs (84 to 224 atoms): 34 to 177 s each on 16 vCPUs (AMD EPYC)."]}